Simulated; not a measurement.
{"formula": "AgIn3Se5", "space_group": "P1", "property": "orbital make-up of the electronic states", "method": {"name": "r²SCAN+rVV10, with Löwdin's projections of the states", "program": "our DFT code", "known_error": "In our tests on 61 crystals, our DFT code and VASP agreed within 0.05 eV on a centre and 1 point on a share nine times in ten, but another choice of orbitals often changes a share by 10 to 60% of itself, and typically moves a centre by 0.1 eV, or by 0.3 for an early metal's d and 0.7 for a metal's p."}, "notes": ["Our DFT code projects the states on free atoms' orbitals, made orthogonal by Löwdin's method, and our own script averages over energy, so counts and shares are approximate.", "A shell's centre is the mean energy of the middle 80% of its filled states, over all its element's atoms, and its marks are the means around their 10% and 90% points. Its count includes its share of the bonds, so a formally empty shell has one too.", "Energies are from the valence-band top, and states are counted down to −12 eV, or −17 for In 5s, In 5p and Se 4p. A shell may have gaps between its marks, so its centre is a mean and needn't be a level. Weight in a distant band can pull a mark far out, and the centre too.", "The shares of the highest filled and the lowest empty state are means over any states that are degenerate with them. Those within 0.3 eV can differ, since a flatter band nearby can outweigh that state.", "The rest of the states lies in shells that aren't named, such as most elements' outer s, or in no orbital, as between the atoms. Most metals' empty p shells aren't projected on, so their neighbours' counts and shares take in part of that weight.", "These states are calculated without spin–orbit coupling, which would split In 5p and Se 4p.", "The remaining notes are on the crystal's structure and ground state.", "r²SCAN+rVV10 puts Cu's and Ag's filled d levels too high, so such a compound's gap is typically 0.6 to 1.1 eV too narrow, and can close."], "caution": "Some of these results are doubtful; see the notes after them.", "structure": {"cell": {"a": 5.833, "b": 7.163, "c": 7.208, "alpha": 80.8, "beta": 66.04, "gamma": 66.03}, "sites": [["Ag", "1a", 0, 0, 0], ["In", "1a", 0.3984, 0.7922, 0.3633], ["In", "1a", 0.5587, 0.1981, 0.5701], ["In", "1a", 0.7773, 0.5779, 0.789], ["Se", "1a", 0.1489, 0.3124, 0.9047], ["Se", "1a", 0.324, 0.6545, 0.0926], ["Se", "1a", 0.4916, 0.1216, 0.2652], ["Se", "1a", 0.7741, 0.4806, 0.4541], ["Se", "1a", 0.9285, 0.8963, 0.6819]], "relaxed_in": "r²SCAN+rVV10", "starting_structure": "a guess, made by putting other elements into another crystal's structure, and relaxing or resizing it with learned potentials"}, "values": {"filled_shells": {"Ag 4d": {"electrons_per_atom": 9.8, "centre_eV": -3.0, "lower_mark_eV": -3.8, "upper_mark_eV": -1.1}, "In 5s": {"electrons_per_atom": 1.0, "centre_eV": -6.07, "lower_mark_eV": -12.3, "upper_mark_eV": -3.5}, "In 5p": {"electrons_per_atom": 1.6, "centre_eV": null, "lower_mark_eV": null, "upper_mark_eV": -1.5}, "Se 4p": {"electrons_per_atom": 4.5, "centre_eV": -2.51, "lower_mark_eV": -5.2, "upper_mark_eV": -0.6}}, "shares_within_0.3_eV_of_the_valence_band_top_percent": {"Se 4p": 79, "Ag 4d": 14, "In 5p": 3, "In 5s": 1, "the rest": 3}, "shares_within_0.3_eV_of_the_conduction_band_bottom_percent": {"Se 4p": 36, "In 5s": 35, "In 5p": 1, "Ag 4d": 1, "the rest": 26}, "shares_of_the_highest_filled_state_percent": {"Se 4p": 82, "Ag 4d": 13, "In 5p": 2, "the rest": 3}, "shares_of_the_lowest_empty_state_percent": {"In 5s": 39, "Se 4p": 30, "Ag 4d": 1, "In 5p": 1, "the rest": 30}}, "ground_state": {"method": "r²SCAN+rVV10", "program": "our DFT code", "energy_above_hull_meV_per_atom": 1, "magnetic_order": "none"}, "notes_on_the_results": {"notes": ["Part of In 5p lies far down, among the s bands, which pull its lower mark down to −12.8 eV, and can pull its centre too, which comes out at −5.18 eV, so neither is given as a value.", "At the conduction-band bottom the band is so light that few k-points lie near it, so the shares within 0.3 eV of it may be off by 10 points."]}, "run_times": {"this_property": ["Our DFT code, r²SCAN+rVV10 single point with density of states (9 atoms, 150 k-points, 891-point k-mesh for the density of states): 2.8 min on 16 vCPUs (AMD EPYC)."]}}